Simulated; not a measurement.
{"material": "P-62m Pd₂Si(11-21) on R-3m Sr₃V₂O₈(0001)", "family": "metals on semiconductors and insulators", "design": {"substrate": "Sr3V2O8", "film": "Pd2Si", "fit": 1}, "method": "One abrupt interface between two stoichiometric slabs in vacuum, at 0 K, with the film strained to the substrate. Indices are on the axes of each space group's standard setting. Each crystal was relaxed beforehand in r²SCAN+rVV10 in VASP. The learned potential PET-MAD ranked its faces and endings, and with D3 chose the arrangement, and but for magnetic metals and some other magnets set the film's thinning and inner displacements and each slab's far face, which DFT holds as they are. r²SCAN+rVV10 in our DFT code (PAW, 480 eV, dipole correction) relaxed up to 6 Å on each side of the interface, and the same atoms of each slab alone, for up to three pairs of endings. The values are those of the pair with the highest work of separation less the cost of its two cuts, which is the potential's less what the bare slabs gain in DFT. Band edges are those of the unstrained bulk crystals in HSE06, plus any spin–orbit shift from r²SCAN in VASP, lined up by the atoms' potentials in each slab's middle, and followed to the interface along any field there.", "check_against_measurements": {"summary": "The barriers were compared with published measurements on 249 pairs, whatever face was measured and with a pair's two barriers related by its measured gap, and were 0.45 eV off for electrons and 0.53 for holes (root mean square), with the largest misses on wide gaps. Their differences between two substrates under one metal beat predicting none, though for electrons only narrowly without the gaps of over 5 eV, but those between two metals on one substrate didn't: they were 0.44 eV off against 0.38, though 70% of those measured at 0.2 eV or more had the right sign. The works were compared with those of 62 pairs, mostly from liquid drops on ceramics or glass and then raised by 28% (the median by which the solid metals' calculated surface energies exceed their liquids' measured surface tensions), and were 0.76 J/m² too high on average, most of all on nitrides, SiC and diamond, and their differences were worse than predicting none (1.04 against 0.54 J/m²). The dipole is unchecked. Where two metals' barriers were calculated to differ by 0.65 eV or more, the measured difference was typically a third of that, so a ranking of metals is the calculation's, and may not hold in real contacts. The 25 electron barriers that were calculated at 0.6 eV or less, with 1.5 eV or more for holes, were 0.5 eV too low on average. About a fifth of the library was added after this comparison: most of its magnets, ordered alloys and semimetals, every crystal of over 24 atoms, and those with Pr, Nd or a noble gas. Eleven electron barriers with those metals, seven of them Cr's, were then 0.77 eV off, or 0.43 without Cr on BN, which was 2.2 eV too low. Three more were stopped unfinished.", "properties": {"electron barrier": {"bar": "missed, with an error in a change of substrate of 0.63 eV, against a bar of 0.40 and 1.31 for predicting no change", "least_change_taken_as_resolved": "0.65 eV"}, "hole barrier": {"bar": "missed, with an error in a change of substrate of 0.80 eV, against a bar of 0.40 and 1.71 for predicting no change", "least_change_taken_as_resolved": "0.8 eV"}}, "failed": {"a barrier's change between two metals on one substrate": "an error of 0.44 eV, against a bar of 0.40 and 0.38 for predicting no change", "work of separation": "an error in a change of 1.04 J/m², against a bar of 0.45 and 0.54 for predicting no change"}}, "known_limit": "Against measurements of liquid metals on crystals with a gap, this method's works of separation did worse than predicting no change. They are those of ideal, clean faces, and can be many times the measured ones, above all on diamond, SiC and nitrides. Our DFT code often warns that a k-mesh, which is shifted off Γ, lacks the crystal's symmetry. For 107 bulk crystals with that warning, the HSE06 gaps were within 0.1 eV of VASP's. Its effect on the slabs is untested.", "warnings": ["Nothing tests how far the two crystals would react in time, or whether this interface could be grown. Other faces, endings or oxygen contents can give very different values."], "substrate": {"formula": "Sr3V2O8", "space_group": "R-3m", "lattice_lengths_A": [5.579, 5.579, 20.135], "face": "(0001)", "cells_in_the_ending": 1, "outer_planes_before_relaxing": "Sr, O₃ at 0.6 Å, V at 1.2 Å, SrO at 2.5 Å", "on_the_relaxed_bare_face": "each element's outermost atom lies at a depth of 0.0 Å for Sr, 0.3 Å for O and 1.0 Å for V", "hse06_gap_eV": 5.23, "r2scan_rvv10_gap_without_spin_orbit_coupling_eV": 4.06, "spin_orbit_coupling_included": true, "bare_ionisation_energy_eV": 5.34, "bare_electron_affinity_eV": 0.11}, "film": {"formula": "Pd2Si", "space_group": "P-62m", "lattice_lengths_A": [6.466, 6.466, 3.492], "face": "(11-21)", "cells_in_the_ending": 1, "outer_planes_before_relaxing": "Pd₂Si₂, Pd₃ at 0.6 Å, PdSi at 1.2 Å, Pd₂Si₂ at 2.5 Å", "on_the_relaxed_bare_face": "each element's outermost atom lies at a depth of 0.0 Å for Pd and 0.0 Å for Si", "note": "The lattice lengths are the unstrained crystal's, and the bare levels the strained film's.", "bare_work_function_eV": 5.08}, "fit": "2 cells of Pd₂Si(11-21) on 4 of Sr₃V₂O₈(0001), with [11-2-6] along [10-10], in 107.8 Å² and 246 atoms; the film is strained by +1.5% and −0.4% in the plane and −0.1% along its normal", "values": {"electron_barrier_eV": 1.44, "hole_barrier_eV": 3.8, "work_of_separation_J_per_m2": 0.96, "shortest_distance_across_A": 1.72, "interface_dipole_eV": 3.53}, "standard_errors": {}, "definitions": {"electron_barrier_eV": "The substrate's conduction edge less the Fermi level.", "hole_barrier_eV": "The Fermi level less the substrate's valence edge.", "work_of_separation_J_per_m2": "The energy to part the interface into two relaxed slabs, with the film still strained.", "shortest_distance_across_A": "The shortest distance between an atom of the substrate and one of the film.", "interface_dipole_eV": "How far joining raises the film's levels against the substrate's, from where a common vacuum level puts them."}, "search": ["the learned potential PET-MAD, with D3's dispersion, relaxed 32 placings, and has a work of separation of 1.11 J/m² for this one", "Sr₃V₂O₈ ends, before relaxing and in one cell of its face, in Sr, O₃ at 0.6 Å, V at 1.2 Å, SrO at 2.5 Å", "Pd₂Si ends, before relaxing and in one cell of its face, in Pd₂Si₂, Pd₃ at 0.6 Å, PdSi at 1.2 Å, Pd₂Si₂ at 2.5 Å"], "other_endings": [], "bonding": "shortest distance across 1.72 Å (Si–O, the film's atom first); contacts within 1.17 times their covalent radii and 0.7 Å of both atoms' shortest: Si–O 2.8 per nm² at 1.72–1.75 Å, Pd–Sr 10.2 per nm² at 3.02–3.59 Å, Si–Sr 0.9 per nm² at 3.29 Å", "structure": {"cell_A": [[0.0, 9.663, 0.0], [-11.157, 0.0, 0.0], [0.0, 0.0, 44.8]], "symbols": "Sr O O O V O Sr O V O O O Sr Sr O O O V O Sr O V O O O Sr Sr O O O V O Sr O V O O O Sr Sr O O O V O Sr O V O O O Sr Sr O O O V O Sr O V O O O Sr Sr O O O V O Sr O V O O O Sr Sr O O O V O Sr O V O O O Sr Sr O O O V O Sr O V O O O Sr Sr O O O V O Sr O V O O O Sr Sr O O O V O Sr O V O O O Sr Sr O O O V O Sr O V O O O Sr Sr O O O V O Sr O V O O O Sr Si Pd Pd Pd Pd Pd Pd Si Si Si Pd Pd Pd Pd Pd Pd Si Si Si Pd Pd Pd Pd Pd Pd Si Si Si Pd Pd Pd Pd Pd Pd Si Si Si Pd Pd Pd Pd Pd Pd Si Si Si Pd Pd Pd Pd Pd Pd Si Si Si Pd Pd Pd Pd Pd Pd Si Si Si Pd Pd Pd Pd Pd Pd Si Si Si Pd Pd Pd Pd Pd Pd Si Si Si Pd Pd Pd Pd Pd Pd Si Si", "substrate_atoms": 156, "positions_from_the_learned_potential_A": [[-5.68, 0.01, 6.85], [-6.92, 2.18, 7.28], [-4.07, 2.73, 7.48], [-5.95, 4.95, 7.09], [-2.84, 1.61, 7.87], [-2.6, 4.67, 9.13], [-5.74, 3.41, 9.27], [-2.69, 1.29, 9.54], [-2.8, 4.83, 10.81], [-4.18, 3.99, 11.34], [-7.0, 4.08, 11.48], [-5.65, 1.63, 11.31], [-2.79, 1.61, 11.95], [-5.58, 3.22, 13.37], [-4.18, 0.81, 13.97], [-1.4, 0.81, 13.97], [-2.79, 3.22, 13.97], [-2.79, 4.83, 14.55], [-5.58, 3.22, 15.78], [-2.79, 1.61, 16.02], [-2.79, 4.83, 16.25], [-5.58, 3.22, 17.48], [-1.4, 2.42, 18.06], [-4.18, 2.42, 18.06], [-2.79, 0.0, 18.06], [-2.79, 4.83, 18.66], [-2.79, 1.61, 20.08], [-4.12, 4.02, 20.73], [-6.91, 4.05, 20.62], [-5.55, 1.63, 20.68], [-5.55, 3.24, 21.25], [-3.24, 1.65, 22.69], [-5.42, 0.06, 22.68], [-5.69, 3.25, 22.94], [-2.89, 1.66, 24.36], [-4.23, 1.06, 25.44], [-1.5, 0.8, 24.72], [-2.62, 3.22, 24.84], [-6.07, 3.06, 25.25], [-8.46, 4.84, 6.85], [-9.71, 7.01, 7.28], [-6.86, 7.56, 7.48], [-8.74, 0.12, 7.09], [-5.63, 6.44, 7.87], [-5.39, 9.51, 9.13], [-8.53, 8.25, 9.27], [-5.48, 6.12, 9.54], [-5.58, 0.0, 10.81], [-6.97, 8.82, 11.34], [-9.79, 8.91, 11.48], [-8.44, 6.47, 11.31], [-5.58, 6.44, 11.95], [-8.37, 8.05, 13.37], [-6.97, 5.64, 13.97], [-4.18, 5.64, 13.97], [-5.58, 8.05, 13.97], [-5.58, 9.66, 14.55], [-8.37, 8.05, 15.78], [-5.58, 6.44, 16.02], [-5.58, 9.66, 16.25], [-8.37, 8.05, 17.48], [-4.18, 7.25, 18.06], [-6.97, 7.25, 18.06], [-5.58, 4.83, 18.06], [-5.58, 9.66, 18.66], [-5.58, 6.44, 20.08], [-7.04, 8.96, 20.82], [-9.85, 8.75, 20.75], [-8.28, 6.49, 20.6], [-8.4, 8.04, 21.32], [-5.92, 6.21, 22.66], [-8.22, 4.98, 22.59], [-8.42, 7.82, 23.01], [-5.41, 6.5, 24.25], [-6.4, 5.62, 25.52], [-3.83, 6.0, 24.44], [-5.59, 8.12, 24.65], [-8.1, 8.44, 25.31], [-0.1, 0.01, 6.85], [-1.34, 2.18, 7.28], [-9.65, 2.73, 7.48], [-0.37, 4.95, 7.09], [-8.42, 1.61, 7.87], [-8.18, 4.67, 9.13], [-0.16, 3.41, 9.27], [-8.27, 1.29, 9.54], [-8.37, 4.83, 10.81], [-9.76, 3.99, 11.34], [-1.42, 4.08, 11.48], [-0.07, 1.63, 11.31], [-8.37, 1.61, 11.95], [-11.16, 3.22, 13.37], [-9.76, 0.81, 13.97], [-6.97, 0.81, 13.97], [-8.37, 3.22, 13.97], [-8.37, 4.83, 14.55], [-0.0, 3.22, 15.78], [-8.37, 1.61, 16.02], [-8.37, 4.83, 16.25], [-0.0, 3.22, 17.48], [-6.97, 2.42, 18.06], [-9.76, 2.42, 18.06], [-8.37, 0.0, 18.06], [-8.37, 4.83, 18.66], [-8.37, 1.61, 20.08], [-9.67, 3.93, 20.75], [-1.3, 4.11, 20.64], [-0.1, 1.65, 20.56], [-11.14, 3.2, 21.24], [-8.89, 1.46, 22.36], [-0.02, 0.22, 22.67], [-0.27, 3.0, 22.91], [-8.56, 1.67, 24.0], [-9.78, 0.85, 24.84], [-7.08, 0.92, 24.42], [-8.53, 3.31, 24.47], [-0.1, 2.98, 25.33], [-2.89, 4.84, 6.85], [-4.13, 7.01, 7.28], [-1.28, 7.56, 7.48], [-3.16, 0.12, 7.09], [-0.05, 6.44, 7.87], [-10.97, 9.51, 9.13], [-2.95, 8.25, 9.27], [-11.06, 6.12, 9.54], [-0.01, 0.0, 10.81], [-1.39, 8.82, 11.34], [-4.21, 8.91, 11.48], [-2.86, 6.47, 11.31], [-0.0, 6.44, 11.95], [-2.79, 8.05, 13.37], [-1.39, 5.64, 13.97], [-9.76, 5.64, 13.97], [-0.0, 8.05, 13.97], [0.0, 9.66, 14.55], [-2.79, 8.05, 15.78], [0.0, 6.44, 16.02], [0.0, 9.66, 16.25], [-2.79, 8.05, 17.48], [-9.76, 7.25, 18.06], [-1.39, 7.25, 18.06], [-11.16, 4.83, 18.06], [-0.0, 9.66, 18.66], [-11.16, 6.44, 20.08], [-1.47, 8.94, 20.75], [-4.26, 8.75, 20.6], [-2.7, 6.45, 20.92], [-2.85, 8.1, 21.32], [-10.59, 5.93, 22.59], [-2.62, 4.62, 22.75], [-3.06, 8.39, 22.97], [-10.89, 6.4, 24.18], [-1.07, 5.56, 24.72], [-9.56, 6.08, 25.4], [-0.14, 8.02, 24.27], [-2.43, 7.91, 25.24], [-7.98, 8.23, 37.92], [-7.98, 5.88, 37.95], [-7.98, 3.12, 37.45], [-3.85, 5.31, 37.51], [-0.96, 5.31, 37.51], [-0.24, 2.55, 36.95], [-4.56, 2.55, 36.95], [-9.86, 4.75, 37.0], [-6.1, 4.74, 37.0], [-7.98, 1.41, 35.77], [-7.98, 8.61, 35.54], [-7.99, 5.78, 35.17], [-9.46, 3.31, 35.1], [-6.5, 3.31, 35.1], [-0.17, 5.39, 34.78], [-4.64, 5.39, 34.78], [-9.84, 7.55, 34.48], [-6.12, 7.54, 34.48], [-7.99, 4.01, 33.32], [-7.98, 1.52, 33.29], [-7.98, 8.38, 32.83], [-9.45, 5.91, 32.77], [-6.52, 5.9, 32.77], [-5.81, 3.12, 32.34], [-10.17, 3.11, 32.37], [-4.27, 5.31, 32.19], [-0.55, 5.29, 32.19], [-8.01, 6.68, 30.92], [-8.02, 4.22, 30.89], [-7.9, 1.41, 30.46], [-3.83, 3.77, 30.44], [-0.97, 3.71, 30.42], [-5.78, 5.81, 30.09], [-10.29, 5.97, 30.15], [-9.79, 3.0, 29.84], [-6.16, 3.14, 29.76], [-2.31, 4.52, 28.48], [-7.9, 6.82, 28.38], [-7.88, 4.02, 28.07], [-9.55, 1.44, 28.05], [-6.5, 1.49, 27.98], [-10.89, 4.09, 28.03], [-4.75, 3.69, 27.89], [-9.75, 5.94, 27.11], [-6.13, 5.67, 27.24], [-2.4, 3.4, 37.92], [-2.4, 1.05, 37.95], [-2.41, 7.95, 37.45], [-9.43, 0.47, 37.51], [-6.54, 0.47, 37.51], [-5.82, 7.38, 36.95], [-10.14, 7.38, 36.95], [-4.28, 9.58, 37.0], [-0.53, 9.57, 37.0], [-2.4, 6.24, 35.77], [-2.4, 3.78, 35.54], [-2.41, 0.95, 35.17], [-3.88, 8.14, 35.1], [-0.92, 8.14, 35.1], [-5.75, 0.56, 34.78], [-10.22, 0.56, 34.78], [-4.26, 2.71, 34.48], [-0.54, 2.71, 34.48], [-2.41, 8.84, 33.32], [-2.4, 6.35, 33.29], [-2.4, 3.55, 32.83], [-3.88, 1.07, 32.77], [-0.94, 1.07, 32.77], [-0.22, 7.95, 32.35], [-4.59, 7.95, 32.36], [-9.84, 0.45, 32.25], [-6.12, 0.46, 32.19], [-2.46, 1.83, 30.9], [-2.43, 9.02, 30.89], [-2.38, 6.22, 30.46], [-9.41, 8.65, 30.43], [-6.53, 8.55, 30.42], [-0.22, 1.02, 30.14], [-4.68, 1.05, 30.1], [-4.28, 7.85, 29.8], [-0.56, 7.97, 29.78], [-7.92, 9.32, 28.51], [-2.4, 2.05, 28.35], [-2.76, 8.96, 28.11], [-3.9, 6.3, 27.99], [-1.0, 6.51, 27.93], [-5.58, 8.53, 27.79], [-10.14, 8.36, 27.81], [-4.31, 0.92, 27.16], [-0.63, 0.41, 27.83]], "relaxed_positions_A": [[-5.68, 0.01, 6.85], [-6.92, 2.18, 7.28], [-4.07, 2.73, 7.48], [-5.95, 4.95, 7.09], [-2.84, 1.61, 7.87], [-2.6, 4.67, 9.13], [-5.74, 3.41, 9.27], [-2.69, 1.29, 9.54], [-2.8, 4.83, 10.81], [-4.18, 3.99, 11.34], [-7.0, 4.08, 11.48], [-5.65, 1.63, 11.31], [-2.79, 1.61, 11.95], [-5.58, 3.22, 13.37], [-4.18, 0.81, 13.97], [-1.4, 0.81, 13.97], [-2.79, 3.22, 13.97], [-2.79, 4.83, 14.55], [-5.58, 3.22, 15.78], [-2.79, 1.61, 16.02], [-2.79, 4.83, 16.25], [-5.58, 3.22, 17.48], [-1.4, 2.42, 18.06], [-4.18, 2.42, 18.06], [-2.79, 0.0, 18.06], [-2.79, 4.83, 18.66], [-2.79, 1.61, 20.08], [-4.13, 4.03, 20.69], [-6.92, 4.03, 20.6], [-5.55, 1.63, 20.66], [-5.55, 3.24, 21.24], [-3.24, 1.63, 22.65], [-5.42, 0.04, 22.67], [-5.68, 3.26, 22.92], [-2.91, 1.64, 24.34], [-4.23, 1.04, 25.43], [-1.5, 0.81, 24.69], [-2.64, 3.21, 24.81], [-6.08, 3.02, 25.27], [-8.46, 4.84, 6.85], [-9.71, 7.01, 7.28], [-6.86, 7.56, 7.48], [-8.74, 0.12, 7.09], [-5.63, 6.44, 7.87], [-5.39, 9.51, 9.13], [-8.53, 8.25, 9.27], [-5.48, 6.12, 9.54], [-5.58, 0.0, 10.81], [-6.97, 8.82, 11.34], [-9.79, 8.91, 11.48], [-8.44, 6.47, 11.31], [-5.58, 6.44, 11.95], [-8.37, 8.05, 13.37], [-6.97, 5.64, 13.97], [-4.18, 5.64, 13.97], [-5.58, 8.05, 13.97], [-5.58, 9.66, 14.55], [-8.37, 8.05, 15.78], [-5.58, 6.44, 16.02], [-5.58, 9.66, 16.25], [-8.37, 8.05, 17.48], [-4.18, 7.25, 18.06], [-6.97, 7.25, 18.06], [-5.58, 4.83, 18.06], [-5.58, 9.66, 18.66], [-5.58, 6.44, 20.08], [-7.05, 8.97, 20.78], [-9.85, 8.76, 20.7], [-8.28, 6.5, 20.58], [-8.41, 8.05, 21.29], [-5.97, 6.21, 22.61], [-8.22, 4.96, 22.58], [-8.44, 7.87, 22.97], [-5.43, 6.47, 24.2], [-6.36, 5.6, 25.51], [-3.84, 5.99, 24.35], [-5.59, 8.09, 24.59], [-8.08, 8.48, 25.31], [-0.1, 0.01, 6.85], [-1.34, 2.18, 7.28], [-9.65, 2.73, 7.48], [-0.37, 4.95, 7.09], [-8.42, 1.61, 7.87], [-8.18, 4.67, 9.13], [-0.16, 3.41, 9.27], [-8.27, 1.29, 9.54], [-8.37, 4.83, 10.81], [-9.76, 3.99, 11.34], [-1.42, 4.08, 11.48], [-0.07, 1.63, 11.31], [-8.37, 1.61, 11.95], [-11.16, 3.22, 13.37], [-9.76, 0.81, 13.97], [-6.97, 0.81, 13.97], [-8.37, 3.22, 13.97], [-8.37, 4.83, 14.55], [0.0, 3.22, 15.78], [-8.37, 1.61, 16.02], [-8.37, 4.83, 16.25], [0.0, 3.22, 17.48], [-6.97, 2.42, 18.06], [-9.76, 2.42, 18.06], [-8.37, 0.0, 18.06], [-8.37, 4.83, 18.66], [-8.37, 1.61, 20.08], [-9.68, 3.93, 20.7], [-1.31, 4.09, 20.59], [-0.11, 1.65, 20.54], [-11.14, 3.2, 21.21], [-8.95, 1.51, 22.32], [-0.04, 0.23, 22.67], [-0.27, 3.02, 22.88], [-8.58, 1.68, 23.96], [-9.8, 0.86, 24.79], [-7.09, 0.92, 24.33], [-8.52, 3.32, 24.45], [-0.15, 2.99, 25.37], [-2.89, 4.84, 6.85], [-4.13, 7.01, 7.28], [-1.28, 7.56, 7.48], [-3.16, 0.12, 7.09], [-0.05, 6.44, 7.87], [-10.97, 9.51, 9.13], [-2.95, 8.25, 9.27], [-11.06, 6.12, 9.54], [-0.01, 0.0, 10.81], [-1.39, 8.82, 11.34], [-4.21, 8.91, 11.48], [-2.86, 6.47, 11.31], [0.0, 6.44, 11.95], [-2.79, 8.05, 13.37], [-1.39, 5.64, 13.97], [-9.76, 5.64, 13.97], [0.0, 8.05, 13.97], [0.0, 9.66, 14.55], [-2.79, 8.05, 15.78], [0.0, 6.44, 16.02], [0.0, 9.66, 16.25], [-2.79, 8.05, 17.48], [-9.76, 7.25, 18.06], [-1.39, 7.25, 18.06], [-11.16, 4.83, 18.06], [0.0, 9.66, 18.66], [-11.16, 6.44, 20.08], [-1.48, 8.95, 20.7], [-4.27, 8.73, 20.57], [-2.69, 6.44, 20.88], [-2.84, 8.1, 21.28], [-10.58, 5.93, 22.51], [-2.6, 4.59, 22.74], [-3.04, 8.38, 22.93], [-10.89, 6.41, 24.11], [-1.05, 5.53, 24.64], [-9.57, 6.13, 25.35], [-0.21, 8.0, 24.18], [-2.44, 7.82, 25.24], [-7.99, 8.23, 37.93], [-7.99, 5.88, 37.96], [-7.99, 3.12, 37.46], [-3.86, 5.3, 37.52], [-0.97, 5.3, 37.52], [-0.25, 2.55, 36.96], [-4.57, 2.55, 36.96], [-9.87, 4.74, 37.01], [-6.11, 4.74, 37.01], [-7.99, 1.4, 35.78], [-7.99, 8.61, 35.55], [-8.0, 5.78, 35.18], [-9.47, 3.31, 35.11], [-6.51, 3.31, 35.11], [-0.18, 5.39, 34.79], [-4.64, 5.39, 34.79], [-9.85, 7.54, 34.49], [-6.13, 7.54, 34.49], [-7.99, 4.01, 33.33], [-7.99, 1.52, 33.3], [-7.99, 8.38, 32.84], [-9.46, 5.9, 32.78], [-6.53, 5.9, 32.78], [-5.82, 3.14, 32.33], [-10.17, 3.12, 32.36], [-4.28, 5.3, 32.22], [-0.56, 5.28, 32.2], [-8.03, 6.7, 30.93], [-8.03, 4.26, 30.88], [-7.84, 1.45, 30.44], [-3.81, 3.82, 30.44], [-0.96, 3.71, 30.4], [-5.75, 5.85, 30.12], [-10.37, 6.05, 30.21], [-9.78, 2.95, 29.91], [-6.14, 3.17, 29.77], [-2.28, 4.5, 28.42], [-7.92, 6.76, 28.39], [-7.74, 3.96, 28.07], [-9.56, 1.44, 28.09], [-6.47, 1.45, 27.99], [-10.73, 4.14, 28.09], [-4.74, 3.68, 27.89], [-9.8, 6.03, 27.05], [-6.11, 5.66, 27.24], [-2.41, 3.4, 37.93], [-2.41, 1.05, 37.96], [-2.41, 7.95, 37.46], [-9.44, 0.47, 37.52], [-6.54, 0.47, 37.52], [-5.83, 7.38, 36.96], [-10.15, 7.38, 36.96], [-4.29, 9.58, 37.01], [-0.53, 9.57, 37.01], [-2.41, 6.23, 35.78], [-2.41, 3.78, 35.55], [-2.42, 0.95, 35.18], [-3.89, 8.14, 35.11], [-0.93, 8.14, 35.11], [-5.76, 0.56, 34.79], [-10.22, 0.56, 34.79], [-4.27, 2.71, 34.49], [-0.55, 2.71, 34.49], [-2.41, 8.84, 33.33], [-2.41, 6.35, 33.3], [-2.41, 3.55, 32.84], [-3.88, 1.07, 32.78], [-0.95, 1.07, 32.78], [-0.25, 7.95, 32.33], [-4.59, 7.94, 32.35], [-9.86, 0.44, 32.28], [-6.12, 0.45, 32.21], [-2.47, 1.85, 30.93], [-2.46, 9.06, 30.87], [-2.31, 6.25, 30.43], [-9.41, 8.69, 30.44], [-6.54, 8.57, 30.42], [-0.25, 1.01, 30.13], [-4.74, 1.14, 30.17], [-4.28, 7.86, 29.78], [-0.59, 8.03, 29.74], [-7.9, 9.3, 28.48], [-2.42, 2.0, 28.39], [-2.74, 8.91, 28.08], [-3.88, 6.28, 28.01], [-0.97, 6.48, 27.94], [-5.59, 8.49, 27.79], [-10.11, 8.37, 27.81], [-4.31, 0.85, 27.16], [-0.64, 0.38, 27.84]], "largest_force_eV_per_A": 0.046}, "run_times": ["structure search with the learned potential PET-MAD and D3 (246 atoms): 1,015 s on 16 vCPUs (AMD EPYC).", "r²SCAN+rVV10 potentials and edges of a bulk crystal in our DFT code (13 atoms): 11 s on 16 vCPUs (AMD EPYC).", "HSE06 band edges of a bulk crystal in our DFT code (13 atoms): 22 s on 16 vCPUs (AMD EPYC).", "r²SCAN+rVV10 relaxation of a slab in our DFT code, 3 runs (90 to 246 atoms): 73 to 904 s each on 16 vCPUs (AMD EPYC).", "r²SCAN+rVV10 single point of a slab in our DFT code (246 atoms): 430 s on 60 vCPUs (AMD EPYC).", "r²SCAN+rVV10 single point of a slab in our DFT code, 2 runs (90 to 156 atoms): 84 to 319 s each on 16 vCPUs (AMD EPYC, Intel Xeon)."]}